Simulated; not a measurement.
{"series": "Thermal ALD on Mo(111) from MoF6", "what_changes": "the co-reactant", "about": "These values are gathered from the members' own records, and the series may have further members that aren't given here. A pair of members is compared in the methods that have both. The methods disagree on it if two put it in opposite orders, each by more than any stated margin, and it's otherwise too close to tell if one is within that margin. Signs are counted likewise. A percentage is null where the mean size is within the margin. Agreement between methods doesn't show that they're right.", "quantities": [{"quantity": "the lowest temperature at which the film grows, limited or not, in K", "methods_and_checks": ["Our own mean-field simulations of thermal ALD on one face of the film, every 25 °C from 50 to 650 °C, with rate constants from plane-wave DFT: rev-vdW-DF2's structures and vibrations, and each functional's single points. Doses are 10 Pa of the precursor for 2 s and 100 Pa of each co-reactant for 10 s. optB88-vdW is close kin to rev-vdW-DF2, and RPBE has no dispersion, which can give a molecule a false barrier to landing. The model has only the film's own surface and buries free carbon only where a quantity says so, so it can miss the decomposition that ends a real window. It assumes that by-products never return, so that an uphill cycle can run, that a dose of Si or B limits itself, and that just one layer of a compound film can react in a cycle, and mixes freely. It also assumes that H and a co-reactant's own species don't crowd the precursor's, though in DFT's layers they do. Many windows rest on that, so a note gives rev-vdW-DF2's value with shared crowding where it differs. Each cycle has its own list of steps, whose choice can change a carbon-bearing precursor's growth hundreds of times, and decide whether there is any. A full layer can jam, since a step's products need their whole size in it, which can give a false lack of growth. Growth can be very sensitive to those sizes: making one residue 7% smaller cut one cycle's a hundredfold, and giving fragments that differ only in H their own sizes, in place of one, moved some onsets by over 200 K, in several functionals alike. Growth counts as the film's where it's near its composition, the precursor doesn't go on depositing with its residues, and no one foreign solid stays favoured, with over one atom a nm² of its foreign elements on the face, through all the doses (in unlimited growth, the precursor's) of the last cycle, or of most of the last ones where they swing. One usually is after some dose, so a real film may be impure. Growth doesn't count as self-limited where a longer dose of the precursor, or of a co-reactant with Al or Zn, was found to raise the deposit steeply, to several layers. All four functionals put every checked deposition from a halide, a carbonyl or RuO4 too far uphill, by about half of its enthalpy's mean size, so a lack of growth, or etching, may be false even where they agree. This model missed our pass mark against published processes (70% of each outcome right, and temperatures within 50 K, better than guessing their median and 75% in order). So did an earlier version, whose cases guided its changes. It ran at its own doses, on flat faces, and is fitted to no case, but wasn't built blind to any. Growth counted, self-limited or not, at any temperature that the paper tried, unless one foreign solid stayed favoured. The figures are rev-vdW-DF2's. Its new cases are too few for a pass. Of 6 processes that grew the metal, it grew it in 3, but all of those are just old cases with one more dose. In 6 that grew an oxide or a nitride, it grew no metal, but nothing else either. For 7 precursors, its temperatures of decomposition were a mean 219 K from the published ones (42% of the absolute temperature; +162 K with its sign), or 120 K (23%; +40 K) if their carbon can become graphite, against 85 K for guessing their median. Many of the published ones are only upper bounds, and one is disputed. On the old cases, which are no test of the changes, it grew the metal in 19 of the 24 that did (RPBE in 4, and rev-vdW-DF2 in 2 if every adsorbate crowds every other), and wrongly in 3 of the 11 that didn't. It was off by 78 K (16%; +58 K) in 18 lowest reported temperatures of growth, against 47 K for guessing, and by 267 K (50%; +255 K) in 8 of decomposition, or 126 K (24%; +37 K) with graphite, against 86 K. Temperatures outside 50 to 650 °C count as those ends, and without graphite 9 of the 15 precursors didn't decompose below 650 °C. Most of the processes that grew the metal burn the ligands of Ru, Rh or Ir, and none confirms the model's growth from a chloride, or of a silicide or an aluminide. The model also missed our pass mark on published processes for Co, Cu, Ni, Pt, W and four nitrides, with no silicide or aluminide among them. They were listed beforehand, but the model was then changed after runs on closely related cycles, and a few weren't calculated. In rev-vdW-DF2 it grew the metal in 13 of 15 that did (7 if every adsorbate crowds every other, and 4 in RPBE), though two of those were only a Cu precursor's own decomposition. The count stayed at 13 until more of nitrogen's steps were added, which made it 14, but that came after these results had been seen, so the gain is no test. It grew the metal in just 2 of 12 more that had been set aside as poorer tests. It grew a conducting nitride in 2 of 10 that did, and only from 450 °C. Of 28 that gave an oxide, another nitride or nothing, it wrongly grew the conductor in 11 (4 with that crowding), and nothing in 14. With O₂ or O₃ as the only co-reactant, all 12 processes of Co, Cu, Ni and W really gave oxides, but it gave the metal in 7. It was off by a mean 122 K (23% of the absolute temperature; +89 K with its sign) in 11 lowest reported temperatures of growth, most of all on the nitrides, against 79 K for guessing their median. In 11 temperatures of decomposition, many only bounds and none on Cu or Ni, it was off by 264 K (51%; +264 K), or 135 K (26%; +84 K) with graphite, against 66 K. Those figures count as 650 °C the 2 that didn't grow below that, and the 7 that didn't decompose (1 with graphite)."], "members": [{"member": "Al(CH3)3", "note": "None up to 923 K in rev-vdW-DF2, r²SCAN+rVV10, optB88-vdW and RPBE. The cycles already deposit from 548 K in RPBE (solid C), and only the favouring of that solid keeps this from counting. How much of it would form wasn't calculated. AlF or AlF3 or MoF5 leaves as fast as its vapour pressure in the model allows at 350 to 400 °C in rev-vdW-DF2; 50 and 425 to 625 °C in r²SCAN+rVV10; 400 to 525 °C in optB88-vdW. That rate is an upper bound, and the pressure can be several powers of ten off, so any etching, onset or end of growth there is unsure. At 375 °C in optB88-vdW the cycles don't settle, but swing, and their mean is given. Such swings need the model's uniform layer, and may not be real. Near or below the simulated amounts of F*, DFT's layers rebuild the face or react, so their saturation is unsure, and a real face may go on reacting."}, {"member": "B2H6", "note": "None up to 923 K in rev-vdW-DF2, r²SCAN+rVV10, optB88-vdW and RPBE. MoF5 leaves as fast as its vapour pressure in the model allows at 50 °C in r²SCAN+rVV10. That rate is an upper bound, and the pressure can be several powers of ten off, so any etching, onset or end of growth there is unsure. At 75 °C in RPBE the cycles don't settle, but swing, and their mean is given. Such swings need the model's uniform layer, and may not be real. Near or below the simulated amounts of B* and F*, DFT's layers rebuild the face or react, so their saturation is unsure, and a real face may go on reacting."}, {"member": "CH3OH", "note": "None up to 923 K in rev-vdW-DF2, r²SCAN+rVV10, optB88-vdW and RPBE. At 250 °C in r²SCAN+rVV10; 250 °C in optB88-vdW the cycles don't settle, but swing, and their mean is given. Such swings need the model's uniform layer, and may not be real. Near or below the simulated amounts of F*, DFT's layers rebuild the face or react, so their saturation is unsure, and a real face may go on reacting."}, {"member": "H2", "note": "None up to 923 K in rev-vdW-DF2, r²SCAN+rVV10, optB88-vdW and RPBE. MoF5 leaves as fast as its vapour pressure in the model allows at 50 °C in r²SCAN+rVV10. That rate is an upper bound, and the pressure can be several powers of ten off, so any etching, onset or end of growth there is unsure. At 75 °C in RPBE the cycles don't settle, but swing, and their mean is given. Such swings need the model's uniform layer, and may not be real. Near or below the simulated amounts of F*, DFT's layers rebuild the face or react, so their saturation is unsure, and a real face may go on reacting."}, {"member": "H2O", "note": "None up to 923 K in rev-vdW-DF2, r²SCAN+rVV10, optB88-vdW and RPBE. MoO2 leaves as fast as its vapour pressure in the model allows at 600 to 650 °C in RPBE. That rate is an upper bound, and the pressure can be several powers of ten off, so any etching, onset or end of growth there is unsure. Up to 400 °C the film is etched as MoF5 in only some functionals (175 to 325 °C in RPBE), so that may be their error. Up to 400 °C the film is etched as MoF4 in only some functionals (350 to 400 °C in RPBE), so that may be their error. Near or below the simulated amounts of F* and O*, DFT's layers rebuild the face or react, so their saturation is unsure, and a real face may go on reacting."}, {"member": "HCOOH", "note": "None up to 923 K in rev-vdW-DF2, r²SCAN+rVV10, optB88-vdW and RPBE. MoO2 leaves as fast as its vapour pressure in the model allows at 625 to 650 °C in RPBE. That rate is an upper bound, and the pressure can be several powers of ten off, so any etching, onset or end of growth there is unsure. At 125 to 175 °C in rev-vdW-DF2; 150 °C in optB88-vdW the cycles don't settle, but swing, and their mean is given. Such swings need the model's uniform layer, and may not be real. Near or below the simulated amounts of F*, DFT's layers rebuild the face or react, so their saturation is unsure, and a real face may go on reacting."}, {"member": "N2H4", "note": "None up to 923 K in rev-vdW-DF2, r²SCAN+rVV10, optB88-vdW and RPBE. Near or below the simulated amounts of F* and N*, DFT's layers rebuild the face or react, so their saturation is unsure, and a real face may go on reacting."}, {"member": "NH3", "note": "None up to 923 K in rev-vdW-DF2, r²SCAN+rVV10, optB88-vdW and RPBE. Near or below the simulated amounts of F* and N*, DFT's layers rebuild the face or react, so their saturation is unsure, and a real face may go on reacting."}, {"member": "Si2H6", "note": "With shared crowding, 398 K. The cycles already deposit from 423 K in rev-vdW-DF2 (solid MoSi2) and 423 K in RPBE (solid MoSi2), and only the favouring of that solid keeps this from counting. How much of it would form wasn't calculated. At 350 °C rev-vdW-DF2 favours solid MoF3 after MoF6, by 0.35 eV an atom; and MoSi2 after Si2H6, by 0.61 eV an atom. The model keeps such atoms on top, for another dose to remove, so a real film may be less pure, or that solid. MoF5 leaves as fast as its vapour pressure in the model allows at 50 °C in r²SCAN+rVV10. That rate is an upper bound, and the pressure can be several powers of ten off, so any etching, onset or end of growth there is unsure. At 125 °C in rev-vdW-DF2 the cycles don't settle, but swing, and their mean is given. Such swings need the model's uniform layer, and may not be real. Whether the film grows up to 400 °C in rev-vdW-DF2 is reversed if a metal atom can join or leave the film with one halogen, as at a kink. Near or below the simulated amounts of F*, DFT's layers rebuild the face or react, so their saturation is unsure, and a real face may go on reacting.", "rev-vdW-DF2": 573.0, "r²SCAN+rVV10": 698.0, "optB88-vdW": 573.0, "RPBE": 498.0}, {"member": "SiH4", "note": "With shared crowding, none. The cycles already deposit from 423 K in RPBE (solid MoSi2), and only the favouring of that solid keeps this from counting. How much of it would form wasn't calculated. At 350 °C rev-vdW-DF2 favours solid MoF3 after MoF6, by 0.35 eV an atom; and MoSi2 after SiH4, by 0.80 eV an atom. The model keeps such atoms on top, for another dose to remove, so a real film may be less pure, or that solid. MoF5 leaves as fast as its vapour pressure in the model allows at 50 to 75 °C in r²SCAN+rVV10. That rate is an upper bound, and the pressure can be several powers of ten off, so any etching, onset or end of growth there is unsure. Whether the film grows up to 400 °C in rev-vdW-DF2 is reversed if a metal atom can join or leave the film with one halogen, as at a kink. Near or below the simulated amounts of F*, DFT's layers rebuild the face or react, so their saturation is unsure, and a real face may go on reacting.", "rev-vdW-DF2": 573.0, "r²SCAN+rVV10": 698.0, "optB88-vdW": 573.0, "RPBE": 498.0}], "agreement": {"margin": 25.0, "all methods but RPBE": {"on_each_member's_sign": {"agree": 2, "disagree": 0}, "on_each_pair's_order": {"agree": 0, "disagree": 0, "too_close_to_tell": 1}}, "all methods": {"on_each_member's_sign": {"agree": 2, "disagree": 0}, "on_each_pair's_order": {"agree": 0, "disagree": 0, "too_close_to_tell": 1}}, "r²SCAN+rVV10 against rev-vdW-DF2": {"on_each_member's_sign": {"agree": 2, "disagree": 0}, "on_each_pair's_order": {"agree": 0, "disagree": 0, "too_close_to_tell": 1}, "mean_difference": 125.0, "mean_absolute_difference_as_percent_of_the_mean_size": 21.8, "mean_absolute_difference_in_changes_between_members_as_percent_of_their_mean_size": null}, "optB88-vdW against rev-vdW-DF2": {"on_each_member's_sign": {"agree": 2, "disagree": 0}, "on_each_pair's_order": {"agree": 0, "disagree": 0, "too_close_to_tell": 1}, "mean_difference": 0.0, "mean_absolute_difference_as_percent_of_the_mean_size": 0.0, "mean_absolute_difference_in_changes_between_members_as_percent_of_their_mean_size": null}, "RPBE against rev-vdW-DF2": {"on_each_member's_sign": {"agree": 2, "disagree": 0}, "on_each_pair's_order": {"agree": 0, "disagree": 0, "too_close_to_tell": 1}, "mean_difference": -75.0, "mean_absolute_difference_as_percent_of_the_mean_size": 13.1, "mean_absolute_difference_in_changes_between_members_as_percent_of_their_mean_size": null}}}, {"quantity": "the width of the film's window of self-limited growth up to 400 °C, in K (25 for each temperature in it)", "methods_and_checks": ["Our own mean-field simulations of thermal ALD on one face of the film, every 25 °C from 50 to 650 °C, with rate constants from plane-wave DFT: rev-vdW-DF2's structures and vibrations, and each functional's single points. Doses are 10 Pa of the precursor for 2 s and 100 Pa of each co-reactant for 10 s. optB88-vdW is close kin to rev-vdW-DF2, and RPBE has no dispersion, which can give a molecule a false barrier to landing. The model has only the film's own surface and buries free carbon only where a quantity says so, so it can miss the decomposition that ends a real window. It assumes that by-products never return, so that an uphill cycle can run, that a dose of Si or B limits itself, and that just one layer of a compound film can react in a cycle, and mixes freely. It also assumes that H and a co-reactant's own species don't crowd the precursor's, though in DFT's layers they do. Many windows rest on that, so a note gives rev-vdW-DF2's value with shared crowding where it differs. Each cycle has its own list of steps, whose choice can change a carbon-bearing precursor's growth hundreds of times, and decide whether there is any. A full layer can jam, since a step's products need their whole size in it, which can give a false lack of growth. Growth can be very sensitive to those sizes: making one residue 7% smaller cut one cycle's a hundredfold, and giving fragments that differ only in H their own sizes, in place of one, moved some onsets by over 200 K, in several functionals alike. Growth counts as the film's where it's near its composition, the precursor doesn't go on depositing with its residues, and no one foreign solid stays favoured, with over one atom a nm² of its foreign elements on the face, through all the doses (in unlimited growth, the precursor's) of the last cycle, or of most of the last ones where they swing. One usually is after some dose, so a real film may be impure. Growth doesn't count as self-limited where a longer dose of the precursor, or of a co-reactant with Al or Zn, was found to raise the deposit steeply, to several layers. All four functionals put every checked deposition from a halide, a carbonyl or RuO4 too far uphill, by about half of its enthalpy's mean size, so a lack of growth, or etching, may be false even where they agree. This model missed our pass mark against published processes (70% of each outcome right, and temperatures within 50 K, better than guessing their median and 75% in order). So did an earlier version, whose cases guided its changes. It ran at its own doses, on flat faces, and is fitted to no case, but wasn't built blind to any. Growth counted, self-limited or not, at any temperature that the paper tried, unless one foreign solid stayed favoured. The figures are rev-vdW-DF2's. Its new cases are too few for a pass. Of 6 processes that grew the metal, it grew it in 3, but all of those are just old cases with one more dose. In 6 that grew an oxide or a nitride, it grew no metal, but nothing else either. For 7 precursors, its temperatures of decomposition were a mean 219 K from the published ones (42% of the absolute temperature; +162 K with its sign), or 120 K (23%; +40 K) if their carbon can become graphite, against 85 K for guessing their median. Many of the published ones are only upper bounds, and one is disputed. On the old cases, which are no test of the changes, it grew the metal in 19 of the 24 that did (RPBE in 4, and rev-vdW-DF2 in 2 if every adsorbate crowds every other), and wrongly in 3 of the 11 that didn't. It was off by 78 K (16%; +58 K) in 18 lowest reported temperatures of growth, against 47 K for guessing, and by 267 K (50%; +255 K) in 8 of decomposition, or 126 K (24%; +37 K) with graphite, against 86 K. Temperatures outside 50 to 650 °C count as those ends, and without graphite 9 of the 15 precursors didn't decompose below 650 °C. Most of the processes that grew the metal burn the ligands of Ru, Rh or Ir, and none confirms the model's growth from a chloride, or of a silicide or an aluminide. The model also missed our pass mark on published processes for Co, Cu, Ni, Pt, W and four nitrides, with no silicide or aluminide among them. They were listed beforehand, but the model was then changed after runs on closely related cycles, and a few weren't calculated. In rev-vdW-DF2 it grew the metal in 13 of 15 that did (7 if every adsorbate crowds every other, and 4 in RPBE), though two of those were only a Cu precursor's own decomposition. The count stayed at 13 until more of nitrogen's steps were added, which made it 14, but that came after these results had been seen, so the gain is no test. It grew the metal in just 2 of 12 more that had been set aside as poorer tests. It grew a conducting nitride in 2 of 10 that did, and only from 450 °C. Of 28 that gave an oxide, another nitride or nothing, it wrongly grew the conductor in 11 (4 with that crowding), and nothing in 14. With O₂ or O₃ as the only co-reactant, all 12 processes of Co, Cu, Ni and W really gave oxides, but it gave the metal in 7. It was off by a mean 122 K (23% of the absolute temperature; +89 K with its sign) in 11 lowest reported temperatures of growth, most of all on the nitrides, against 79 K for guessing their median. In 11 temperatures of decomposition, many only bounds and none on Cu or Ni, it was off by 264 K (51%; +264 K), or 135 K (26%; +84 K) with graphite, against 66 K. Those figures count as 650 °C the 2 that didn't grow below that, and the 7 that didn't decompose (1 with graphite)."], "members": [{"member": "Al(CH3)3", "note": "AlF or AlF3 or MoF5 leaves as fast as its vapour pressure in the model allows at 350 to 400 °C in rev-vdW-DF2; 50 and 425 to 625 °C in r²SCAN+rVV10; 400 to 525 °C in optB88-vdW. That rate is an upper bound, and the pressure can be several powers of ten off, so any etching, onset or end of growth there is unsure. At 375 °C in optB88-vdW the cycles don't settle, but swing, and their mean is given. Such swings need the model's uniform layer, and may not be real. Near or below the simulated amounts of F*, DFT's layers rebuild the face or react, so their saturation is unsure, and a real face may go on reacting.", "rev-vdW-DF2": 0.0, "r²SCAN+rVV10": 0.0, "optB88-vdW": 0.0, "RPBE": 0.0}, {"member": "B2H6", "note": "MoF5 leaves as fast as its vapour pressure in the model allows at 50 °C in r²SCAN+rVV10. That rate is an upper bound, and the pressure can be several powers of ten off, so any etching, onset or end of growth there is unsure. At 75 °C in RPBE the cycles don't settle, but swing, and their mean is given. Such swings need the model's uniform layer, and may not be real. Near or below the simulated amounts of B* and F*, DFT's layers rebuild the face or react, so their saturation is unsure, and a real face may go on reacting.", "rev-vdW-DF2": 0.0, "r²SCAN+rVV10": 0.0, "optB88-vdW": 0.0, "RPBE": 0.0}, {"member": "CH3OH", "note": "At 250 °C in r²SCAN+rVV10; 250 °C in optB88-vdW the cycles don't settle, but swing, and their mean is given. Such swings need the model's uniform layer, and may not be real. Near or below the simulated amounts of F*, DFT's layers rebuild the face or react, so their saturation is unsure, and a real face may go on reacting.", "rev-vdW-DF2": 0.0, "r²SCAN+rVV10": 0.0, "optB88-vdW": 0.0, "RPBE": 0.0}, {"member": "H2", "note": "MoF5 leaves as fast as its vapour pressure in the model allows at 50 °C in r²SCAN+rVV10. That rate is an upper bound, and the pressure can be several powers of ten off, so any etching, onset or end of growth there is unsure. At 75 °C in RPBE the cycles don't settle, but swing, and their mean is given. Such swings need the model's uniform layer, and may not be real. Near or below the simulated amounts of F*, DFT's layers rebuild the face or react, so their saturation is unsure, and a real face may go on reacting.", "rev-vdW-DF2": 0.0, "r²SCAN+rVV10": 0.0, "optB88-vdW": 0.0, "RPBE": 0.0}, {"member": "H2O", "note": "MoO2 leaves as fast as its vapour pressure in the model allows at 600 to 650 °C in RPBE. That rate is an upper bound, and the pressure can be several powers of ten off, so any etching, onset or end of growth there is unsure. Up to 400 °C the film is etched as MoF5 in only some functionals (175 to 325 °C in RPBE), so that may be their error. Up to 400 °C the film is etched as MoF4 in only some functionals (350 to 400 °C in RPBE), so that may be their error. Near or below the simulated amounts of F* and O*, DFT's layers rebuild the face or react, so their saturation is unsure, and a real face may go on reacting.", "rev-vdW-DF2": 0.0, "r²SCAN+rVV10": 0.0, "optB88-vdW": 0.0, "RPBE": 0.0}, {"member": "HCOOH", "note": "MoO2 leaves as fast as its vapour pressure in the model allows at 625 to 650 °C in RPBE. That rate is an upper bound, and the pressure can be several powers of ten off, so any etching, onset or end of growth there is unsure. At 125 to 175 °C in rev-vdW-DF2; 150 °C in optB88-vdW the cycles don't settle, but swing, and their mean is given. Such swings need the model's uniform layer, and may not be real. Near or below the simulated amounts of F*, DFT's layers rebuild the face or react, so their saturation is unsure, and a real face may go on reacting.", "rev-vdW-DF2": 0.0, "r²SCAN+rVV10": 0.0, "optB88-vdW": 0.0, "RPBE": 0.0}, {"member": "N2H4", "note": "Near or below the simulated amounts of F* and N*, DFT's layers rebuild the face or react, so their saturation is unsure, and a real face may go on reacting.", "rev-vdW-DF2": 0.0, "r²SCAN+rVV10": 0.0, "optB88-vdW": 0.0, "RPBE": 0.0}, {"member": "NH3", "note": "Near or below the simulated amounts of F* and N*, DFT's layers rebuild the face or react, so their saturation is unsure, and a real face may go on reacting.", "rev-vdW-DF2": 0.0, "r²SCAN+rVV10": 0.0, "optB88-vdW": 0.0, "RPBE": 0.0}, {"member": "Si2H6", "note": "With shared crowding, 50 K. At 350 °C rev-vdW-DF2 favours solid MoF3 after MoF6, by 0.35 eV an atom; and MoSi2 after Si2H6, by 0.61 eV an atom. The model keeps such atoms on top, for another dose to remove, so a real film may be less pure, or that solid. MoF5 leaves as fast as its vapour pressure in the model allows at 50 °C in r²SCAN+rVV10. That rate is an upper bound, and the pressure can be several powers of ten off, so any etching, onset or end of growth there is unsure. At 125 °C in rev-vdW-DF2 the cycles don't settle, but swing, and their mean is given. Such swings need the model's uniform layer, and may not be real. Whether the film grows up to 400 °C in rev-vdW-DF2 is reversed if a metal atom can join or leave the film with one halogen, as at a kink. Near or below the simulated amounts of F*, DFT's layers rebuild the face or react, so their saturation is unsure, and a real face may go on reacting.", "rev-vdW-DF2": 125.0, "r²SCAN+rVV10": 0.0, "optB88-vdW": 125.0, "RPBE": 25.0}, {"member": "SiH4", "note": "With shared crowding, 0 K. At 350 °C rev-vdW-DF2 favours solid MoF3 after MoF6, by 0.35 eV an atom; and MoSi2 after SiH4, by 0.80 eV an atom. The model keeps such atoms on top, for another dose to remove, so a real film may be less pure, or that solid. MoF5 leaves as fast as its vapour pressure in the model allows at 50 to 75 °C in r²SCAN+rVV10. That rate is an upper bound, and the pressure can be several powers of ten off, so any etching, onset or end of growth there is unsure. Whether the film grows up to 400 °C in rev-vdW-DF2 is reversed if a metal atom can join or leave the film with one halogen, as at a kink. Near or below the simulated amounts of F*, DFT's layers rebuild the face or react, so their saturation is unsure, and a real face may go on reacting.", "rev-vdW-DF2": 125.0, "r²SCAN+rVV10": 0.0, "optB88-vdW": 125.0, "RPBE": 25.0}], "agreement": {"margin": 25.0, "all methods but RPBE": {"on_each_member's_sign": {"agree": 0, "disagree": 0, "too_close_to_tell": 10}, "on_each_pair's_order": {"agree": 0, "disagree": 0, "too_close_to_tell": 45}}, "all methods": {"on_each_member's_sign": {"agree": 0, "disagree": 0, "too_close_to_tell": 10}, "on_each_pair's_order": {"agree": 0, "disagree": 0, "too_close_to_tell": 45}}, "r²SCAN+rVV10 against rev-vdW-DF2": {"on_each_member's_sign": {"agree": 0, "disagree": 0, "too_close_to_tell": 10}, "on_each_pair's_order": {"agree": 0, "disagree": 0, "too_close_to_tell": 45}, "mean_difference": -25.0, "mean_absolute_difference_as_percent_of_the_mean_size": null, "mean_absolute_difference_in_changes_between_members_as_percent_of_their_mean_size": 100.0}, "optB88-vdW against rev-vdW-DF2": {"on_each_member's_sign": {"agree": 2, "disagree": 0, "too_close_to_tell": 8}, "on_each_pair's_order": {"agree": 16, "disagree": 0, "too_close_to_tell": 29}, "mean_difference": 0.0, "mean_absolute_difference_as_percent_of_the_mean_size": null, "mean_absolute_difference_in_changes_between_members_as_percent_of_their_mean_size": 0.0}, "RPBE against rev-vdW-DF2": {"on_each_member's_sign": {"agree": 0, "disagree": 0, "too_close_to_tell": 10}, "on_each_pair's_order": {"agree": 0, "disagree": 0, "too_close_to_tell": 45}, "mean_difference": -20.0, "mean_absolute_difference_as_percent_of_the_mean_size": null, "mean_absolute_difference_in_changes_between_members_as_percent_of_their_mean_size": 80.0}}}]}